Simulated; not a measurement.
{"formula": "RaSr2As2", "space_group": "P-3m1", "property": "band gap", "method": {"name": "HSE06, without phonons or spin–orbit coupling, but for the values that name the coupling", "program": "dft", "known_error": "In our tests on 150 semiconductors to which it gave 1 to 4 eV, HSE06 missed the measured gap by 0.3 eV on average, and was up to about 1 eV too narrow in ionic ones."}, "notes": ["The change that spin–orbit coupling makes to the gap is from HSE06 made self-consistent with it.", "The remaining notes are on the crystal's structure and ground state.", "Nearly all the compounds of Ra from which the hull is built are copies of like elements' compounds, so a missing competing phase is likelier than usual."], "values": {"band_gap_eV": 1.97, "gap_type": "indirect", "valence_top_at": "M", "conduction_bottom_at": "Γ", "least_direct_gap_eV": 2.05, "least_direct_gap_at": "Γ", "band_gap_with_spin_orbit_eV": 1.94, "least_direct_gap_with_spin_orbit_eV": 2.01}, "structure": {"cell": {"a": 5.133, "c": 8.185}, "sites": [["Ra", "1a", 0, 0, 0], ["Sr", "2d", "1/3", "2/3", 0.3555], ["As", "2d", "1/3", "2/3", 0.7503]], "relaxed_in": "r²SCAN+rVV10", "starting_structure": "a guess, made by putting other elements into another crystal's structure, with its cell estimated from like compounds, by learned potentials and a fit to DFT's volumes"}, "ground_state": {"method": "r²SCAN+rVV10", "program": "dft", "energy_above_hull_meV_per_atom": 0, "band_gap_eV": 1.71, "band_gap_with_spin_orbit_eV": 1.7, "magnetic_order": "none"}, "run_times": {"this_property": ["HSE06 single point with band energies (5 atoms, 75 k-points, bands at 6 k-points): 35 s on 16 vCPUs (Intel Xeon).", "HSE06 single point (5 atoms, 36 k-points): 7 s on 16 vCPUs (Intel Xeon).", "HSE06+SOC single point (5 atoms, 36 k-points): 19 min on 16 vCPUs (Intel Xeon).", "Together these used 5.3 vCPU-hours."]}}